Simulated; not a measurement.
{"formula": "K3Ac(PO4)2", "space_group": "P2_1/m", "property": "orbital make-up of the electronic states", "method": {"name": "r²SCAN, with Löwdin's projections of the states", "program": "our DFT code", "known_error": "In our tests on 61 crystals, our DFT code and VASP agreed within 0.05 eV on a centre and 1 point on a share nine times in ten, but another choice of orbitals often changes a share by 10 to 60% of itself, and typically moves a centre by 0.1 eV, or by 0.3 for an early metal's d and 0.7 for a metal's p."}, "notes": ["Our DFT code projects the states on free atoms' orbitals, made orthogonal by Löwdin's method, and our own script averages over energy, so counts and shares are approximate.", "A shell's centre is the mean energy of the middle 80% of its filled states, over all its element's atoms, and its marks are the means around their 10% and 90% points. Its count includes its share of the bonds, so a formally empty shell has one too.", "What a shell has below the lowest energy that is counted, as in the 2s bands of N, O and F, is left out, so its count can be short.", "Energies are from the valence-band top, and states are counted down to −12 eV, or −17 for K 3p. A shell may have gaps between its marks, so its centre is a mean and needn't be a level. Weight in a distant band can pull a mark far out, and the centre too.", "The shares of the highest filled and the lowest empty state are means over any states that are degenerate with them. Those within 0.3 eV can differ, since a flatter band nearby can outweigh that state.", "The d shell of Ac is wide enough to take in part of the neighbours' states, so its weight in the filled states can be too high.", "The f shell of Ac is empty in the free atom, so its count is mixed in from other states, and its weight in the filled states depends much on the projection.", "The values leave out spin–orbit coupling.", "The remaining notes are on the crystal's structure and ground state.", "The gap in r²SCAN is typically 20 to 30% too narrow, by our tests."], "caution": "Some of these results are doubtful; see the notes after them.", "values": {"filled_shells": {"K 3p": {"electrons_per_atom": 6.0, "centre_eV": -11.59, "lower_mark_eV": -11.9, "upper_mark_eV": -11.3}, "Ac 6d": {"electrons_per_atom": 1.1, "centre_eV": -3.37, "lower_mark_eV": -6.5, "upper_mark_eV": -0.9}, "Ac 5f": {"electrons_per_atom": 0.4, "centre_eV": -2.59, "lower_mark_eV": -6.3, "upper_mark_eV": -0.6}, "P 3p": {"electrons_per_atom": 1.1, "centre_eV": -4.68, "lower_mark_eV": -5.1, "upper_mark_eV": -3.3}, "O 2p": {"electrons_per_atom": 5.0, "centre_eV": -2.35, "lower_mark_eV": -5.3, "upper_mark_eV": -0.4}}, "shares_within_0.3_eV_of_the_valence_band_top_percent": {"O 2p": 97, "the rest": 2}, "shares_within_0.3_eV_of_the_conduction_band_bottom_percent": {"Ac 6d": 11, "O 2p": 2, "P 3p": 1, "the rest": 86}, "shares_of_the_highest_filled_state_percent": {"O 2p": 98, "Ac 6d": 1, "the rest": 1}, "shares_of_the_lowest_empty_state_percent": {"Ac 6d": 9, "O 2p": 1, "P 3p": 1, "the rest": 90}}, "structure": {"cell": {"a": 7.578, "b": 5.683, "c": 9.799, "beta": 90.89}, "sites": [["K", "2e", 0.0126, 0.25, 0.1891], ["K", "2e", 0.297, 0.25, 0.9159], ["K", "2e", 0.8605, 0.25, 0.5994], ["Ac", "2e", 0.5115, 0.25, 0.2941], ["P", "2e", 0.2864, 0.25, 0.5754], ["P", "2e", 0.7434, 0.25, 0.918], ["O", "2e", 0.2138, 0.25, 0.427], ["O", "2e", 0.4913, 0.25, 0.5704], ["O", "2e", 0.6894, 0.25, 0.07], ["O", "2e", 0.9433, 0.25, 0.9029], ["O", "4f", 0.2239, 0.0274, 0.6505], ["O", "4f", 0.3362, 0.5283, 0.1519]], "relaxed_in": "r²SCAN", "starting_structure": "a guess, made by putting other elements into another crystal's structure, and relaxing or resizing it with learned potentials"}, "ground_state": {"method": "r²SCAN", "program": "our DFT code", "energy_above_hull_meV_per_atom": 0, "magnetic_order": "none"}, "notes_on_the_results": {"notes": ["The highest energy at which K 3p holds most of the states is −11.28 eV, and the next band begins 3.90 eV above that.", "The rest of the states lies in shells that aren't named, such as most elements' outer s, or in no orbital, as between the atoms. At the conduction-band bottom it is so large that the named shells are a poor description. Most metals' empty p shells aren't projected on, so their neighbours' counts and shares take in part of that weight."]}, "run_times": {"this_property": ["Our DFT code, r²SCAN single point with density of states (28 atoms, 60 k-points, 480-point k-mesh for the density of states): 95 s on 16 vCPUs (Intel Xeon)."]}}